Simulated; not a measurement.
{"formula": "Y6Ru5Pd", "space_group": "Immm", "property": "plasma frequency and Fermi velocity", "method": {"name": "r²SCAN", "program": "The DFT code and BoltzTraP2 26.3.1", "known_error": "In our tests on 28 metals, its plasma frequencies missed the measured ones by 13% in the median and were mostly too high, most of all in the magnets Fe and FeSn, at 1.7 and 2.6 times the measured."}, "notes": ["BoltzTraP2 interpolated the bands from 2800 irreducible k-points. The sums over the Fermi surface are at 300 K, without spin–orbit coupling. The plasma frequency is Drude's, unscreened. All electrons are taken to have one mean free path λ, which isn't calculated. Correlations that make electrons heavier are left out."], "structure": {"cell": {"a": 4.818, "b": 6.83, "c": 14.421}, "sites": [["Y", "4g", 0, 0.244, 0], ["Y", "8l", 0, 0.2532, 0.3311], ["Ru", "2b", 0, 0.5, 0.5], ["Ru", "4i", 0, 0, 0.1658], ["Ru", "4j", 0.5, 0, 0.3337], ["Pd", "2c", 0.5, 0.5, 0]], "relaxed_in": "r²SCAN", "starting_structure": "a guess, made by putting other elements into a known structure and scaling its cell"}, "values": {"plasma_frequency_eV": 5.23, "rms_fermi_velocity_1e5_m_per_s": 6.3, "resistivity_times_mean_free_path_1e-16_ohm_m2": 11.8, "lowest_plasma_frequency_eV": 4.81, "highest_plasma_frequency_eV": 5.71, "resistivity_times_mean_free_path_along_best_axis_1e-16_ohm_m2": 9.85, "resistivity_times_mean_free_path_along_worst_axis_1e-16_ohm_m2": 13.8}, "ground_state": {"method": "r²SCAN", "program": "dft", "energy_above_hull_meV_per_atom": 22, "magnetic_order": "none"}, "notes_on_the_results": {"notes": ["The plasma frequency is 5.71 eV along b, 5.12 along c and 4.81 along a, with a root mean square of 5.23. On their own k-mesh, these sums have 0.52 states per eV and atom at the Fermi level.", "The resistivity times λ is 9.85 × 10⁻¹⁶ Ω m² along b, 12.5 along c and 13.8 along a, with a harmonic mean of 11.8."]}, "run_times": {"this_property": ["r²SCAN single point with band energies, 11 runs (12 atoms, 192 k-points): from 9 s (bands at 65 k-points) to 51 s (bands at 933 k-points) on 16 vCPUs, summing to 5.5 min.", "BoltzTraP2, band interpolation and Boltzmann transport, 5 runs (12 atoms, 9 bands): from 5 s (65 irreducible k-points) to 41 s (2,800 irreducible k-points) on 4 vCPUs (AMD EPYC), summing to 67 s.", "Together these used 93 vCPU-minutes."]}}